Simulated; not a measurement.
{"series": "Diffusion of C along grain boundaries of Cu (fcc)", "what_changes": "the boundary", "about": "These values are gathered from the members' own records, and the series may have further members that aren't given here. A pair of members is compared in the methods that have both. The methods disagree on it if two put it in opposite orders, each by more than any stated margin, and it's otherwise too close to tell if one is within that margin. Signs are counted likewise. A percentage is null where the mean size is within the margin. Agreement between methods doesn't show that they're right.", "quantities": [{"quantity": "activation energy in the easiest direction, in eV", "methods_and_checks": ["r²SCAN forms and saddles in the DFT code, from a learned potential's search, with the other methods as single points on those structures, scaled to their own lattices. They're at 0 K, with one defect in a small periodic cell. Each activation energy counts from the lowest state in its own cell, so a boundary that binds the mover can have a higher one than the crystal and still carry more. H, B, C, N and O were made to travel only as interstitials. This sort missed its lab check, of activation energies in metals. Differences between guests in one metal were off by 0.41 eV, or 148% of their measured size. Differences between metals' self-diffusion were off by 0.50 eV, or 54% of their measured size. Most guests' measurements are of the triple product, which includes segregation, and were compared with the route's top over the guest in the perfect crystal. The median of three of our higher-energy boundaries stood for a polycrystal. Each was taken in its easiest direction, though a real polycrystal needs the harder ones too."], "members": [{"member": "Σ3 (111)[1-10] symmetric tilt boundary", "r²SCAN": 0.97, "PBEsol": 1.01, "RPBE": 0.9}, {"member": "Σ11 (113)[1-10] symmetric tilt boundary", "r²SCAN": 1.34, "PBEsol": 1.43, "RPBE": 1.11}, {"member": "Σ7 (111) twist boundary", "note": "For C as an interstitial, at the boundary: at its highest point in either direction the two sides have sheared by 0.5 Å, which one defect couldn't do to a wide boundary, so that barrier may depend on the cell's width.", "r²SCAN": 0.78, "PBEsol": 0.79, "RPBE": 0.7}, {"member": "Σ3 (112)[1-10] symmetric tilt boundary", "note": "For C as an interstitial, at the boundary: in this narrow cell it can travel through its periodic image, by a closed row of displaced atoms or by leaving a part of itself behind, which is no lone defect's route. Such forms, and the hops whose proposed paths do so, were set aside. ", "r²SCAN": 0.55, "PBEsol": 0.6, "RPBE": 0.49}, {"member": "Σ9 (114)[1-10] symmetric tilt boundary", "r²SCAN": 0.77, "PBEsol": 0.82, "RPBE": 0.65}, {"member": "Σ9 (111)/(-1-15)[1-10] asymmetric tilt boundary", "note": "For C as an interstitial, at the boundary: the host can rebuild around it into a structure that is 1.16 eV lower in r²SCAN, at the relaxations' settings. That was set aside, so its forms here are only metastable, and a route through rebuilt ones might have a lower top. ", "r²SCAN": 0.41, "PBEsol": 0.44, "RPBE": 0.38}, {"member": "Σ27 (115)[1-10] symmetric tilt boundary", "r²SCAN": 0.4, "PBEsol": 0.45, "RPBE": 0.34}, {"member": "Σ11 (332)[1-10] symmetric tilt boundary", "r²SCAN": 0.74, "PBEsol": 0.78, "RPBE": 0.59}, {"member": "Σ5 (001) twist boundary", "note": "For C as an interstitial, at the boundary: its highest hop along [-130] moves 5 atoms at once, by 7.5 Å in all, in a cell only 8.0 Å wide, so its barrier may depend on that width.", "r²SCAN": 0.69, "PBEsol": 0.74, "RPBE": 0.6}, {"member": "Σ13 (320)[001] symmetric tilt boundary", "r²SCAN": 0.75, "PBEsol": 0.79, "RPBE": 0.65}, {"member": "Σ9 (221)[1-10] symmetric tilt boundary", "r²SCAN": 0.37, "PBEsol": 0.37, "RPBE": 0.28}, {"member": "Σ19 (331)[1-10] symmetric tilt boundary", "r²SCAN": 0.39, "PBEsol": 0.41, "RPBE": 0.32}, {"member": "Σ13 (431)[-111] symmetric tilt boundary", "r²SCAN": 0.84, "PBEsol": 0.91, "RPBE": 0.7}, {"member": "Σ13 (510)[001] symmetric tilt boundary", "r²SCAN": 0.62, "PBEsol": 0.63, "RPBE": 0.53}, {"member": "Σ7 (321)[-111] symmetric tilt boundary", "r²SCAN": 0.8, "PBEsol": 0.87, "RPBE": 0.63}, {"member": "Σ5 (310)[001] symmetric tilt boundary", "r²SCAN": 0.76, "PBEsol": 0.77, "RPBE": 0.63}, {"member": "Σ17 (410)[001] symmetric tilt boundary", "r²SCAN": 0.7, "PBEsol": 0.71, "RPBE": 0.63}, {"member": "Σ5 (210)[001] symmetric tilt boundary", "r²SCAN": 0.6, "PBEsol": 0.65, "RPBE": 0.46}], "agreement": {"margin": 0.05, "all methods": {"on_each_member's_sign": {"agree": 18, "disagree": 0}, "on_each_pair's_order": {"agree": 113, "disagree": 1, "too_close_to_tell": 39}}, "PBEsol against r²SCAN": {"on_each_member's_sign": {"agree": 18, "disagree": 0}, "on_each_pair's_order": {"agree": 122, "disagree": 0, "too_close_to_tell": 31}, "mean_difference": 0.0383, "mean_absolute_difference_as_percent_of_the_mean_size": 5.5, "mean_absolute_difference_in_changes_between_members_as_percent_of_their_mean_size": 11.0}, "RPBE against r²SCAN": {"on_each_member's_sign": {"agree": 18, "disagree": 0}, "on_each_pair's_order": {"agree": 114, "disagree": 0, "too_close_to_tell": 39}, "mean_difference": -0.105, "mean_absolute_difference_as_percent_of_the_mean_size": 15.1, "mean_absolute_difference_in_changes_between_members_as_percent_of_their_mean_size": 21.0}}}, {"quantity": "segregation energy of the lowest state, in eV (negative where it's bound)", "methods_and_checks": ["r²SCAN forms and saddles in the DFT code, from a learned potential's search, with the other methods as single points on those structures, scaled to their own lattices. They're at 0 K, with one defect in a small periodic cell. Each activation energy counts from the lowest state in its own cell, so a boundary that binds the mover can have a higher one than the crystal and still carry more. H, B, C, N and O were made to travel only as interstitials. This sort missed its lab check, of activation energies in metals. Differences between guests in one metal were off by 0.41 eV, or 148% of their measured size. Differences between metals' self-diffusion were off by 0.50 eV, or 54% of their measured size. Most guests' measurements are of the triple product, which includes segregation, and were compared with the route's top over the guest in the perfect crystal. The median of three of our higher-energy boundaries stood for a polycrystal. Each was taken in its easiest direction, though a real polycrystal needs the harder ones too."], "members": [{"member": "Σ3 (111)[1-10] symmetric tilt boundary", "r²SCAN": -0.04, "PBEsol": -0.04, "RPBE": -0.03}, {"member": "Σ11 (113)[1-10] symmetric tilt boundary", "r²SCAN": -0.75, "PBEsol": -0.79, "RPBE": -0.54}, {"member": "Σ7 (111) twist boundary", "note": "For C as an interstitial, at the boundary: at its highest point in either direction the two sides have sheared by 0.5 Å, which one defect couldn't do to a wide boundary, so that barrier may depend on the cell's width.", "r²SCAN": -0.58, "PBEsol": -0.58, "RPBE": -0.45}, {"member": "Σ3 (112)[1-10] symmetric tilt boundary", "note": "For C as an interstitial, at the boundary: in this narrow cell it can travel through its periodic image, by a closed row of displaced atoms or by leaving a part of itself behind, which is no lone defect's route. Such forms, and the hops whose proposed paths do so, were set aside. ", "r²SCAN": -0.57, "PBEsol": -0.61, "RPBE": -0.39}, {"member": "Σ9 (114)[1-10] symmetric tilt boundary", "r²SCAN": -0.54, "PBEsol": -0.57, "RPBE": -0.37}, {"member": "Σ9 (111)/(-1-15)[1-10] asymmetric tilt boundary", "note": "For C as an interstitial, at the boundary: the host can rebuild around it into a structure that is 1.16 eV lower in r²SCAN, at the relaxations' settings. That was set aside, so its forms here are only metastable, and a route through rebuilt ones might have a lower top. ", "r²SCAN": -0.67, "PBEsol": -0.7, "RPBE": -0.48}, {"member": "Σ27 (115)[1-10] symmetric tilt boundary", "r²SCAN": -0.55, "PBEsol": -0.58, "RPBE": -0.41}, {"member": "Σ11 (332)[1-10] symmetric tilt boundary", "r²SCAN": -0.93, "PBEsol": -0.96, "RPBE": -0.64}, {"member": "Σ5 (001) twist boundary", "note": "For C as an interstitial, at the boundary: its highest hop along [-130] moves 5 atoms at once, by 7.5 Å in all, in a cell only 8.0 Å wide, so its barrier may depend on that width.", "r²SCAN": -0.87, "PBEsol": -0.91, "RPBE": -0.6}, {"member": "Σ13 (320)[001] symmetric tilt boundary", "r²SCAN": -0.7, "PBEsol": -0.73, "RPBE": -0.5}, {"member": "Σ9 (221)[1-10] symmetric tilt boundary", "r²SCAN": -0.7, "PBEsol": -0.75, "RPBE": -0.42}, {"member": "Σ19 (331)[1-10] symmetric tilt boundary", "r²SCAN": -0.95, "PBEsol": -0.98, "RPBE": -0.63}, {"member": "Σ13 (431)[-111] symmetric tilt boundary", "r²SCAN": -0.86, "PBEsol": -0.9, "RPBE": -0.61}, {"member": "Σ13 (510)[001] symmetric tilt boundary", "r²SCAN": -1.01, "PBEsol": -0.99, "RPBE": -0.75}, {"member": "Σ7 (321)[-111] symmetric tilt boundary", "r²SCAN": -0.7, "PBEsol": -0.74, "RPBE": -0.46}, {"member": "Σ5 (310)[001] symmetric tilt boundary", "r²SCAN": -0.96, "PBEsol": -0.95, "RPBE": -0.72}, {"member": "Σ17 (410)[001] symmetric tilt boundary", "r²SCAN": -1.0, "PBEsol": -0.97, "RPBE": -0.75}, {"member": "Σ5 (210)[001] symmetric tilt boundary", "r²SCAN": -0.82, "PBEsol": -0.86, "RPBE": -0.53}], "agreement": {"margin": 0.05, "all methods": {"on_each_member's_sign": {"agree": 17, "disagree": 0, "too_close_to_tell": 1}, "on_each_pair's_order": {"agree": 108, "disagree": 0, "too_close_to_tell": 45}}, "PBEsol against r²SCAN": {"on_each_member's_sign": {"agree": 17, "disagree": 0, "too_close_to_tell": 1}, "on_each_pair's_order": {"agree": 122, "disagree": 0, "too_close_to_tell": 31}, "mean_difference": -0.0228, "mean_absolute_difference_as_percent_of_the_mean_size": 4.0, "mean_absolute_difference_in_changes_between_members_as_percent_of_their_mean_size": 9.9}, "RPBE against r²SCAN": {"on_each_member's_sign": {"agree": 17, "disagree": 0, "too_close_to_tell": 1}, "on_each_pair's_order": {"agree": 113, "disagree": 0, "too_close_to_tell": 40}, "mean_difference": 0.218, "mean_absolute_difference_as_percent_of_the_mean_size": 29.7, "mean_absolute_difference_in_changes_between_members_as_percent_of_their_mean_size": 32.3}}}, {"quantity": "activation energy in the easiest direction less the perfect crystal's, in eV", "methods_and_checks": ["r²SCAN forms and saddles in the DFT code, from a learned potential's search, with the other methods as single points on those structures, scaled to their own lattices. They're at 0 K, with one defect in a small periodic cell. Each activation energy counts from the lowest state in its own cell, so a boundary that binds the mover can have a higher one than the crystal and still carry more. H, B, C, N and O were made to travel only as interstitials. This sort missed its lab check, of activation energies in metals. Differences between guests in one metal were off by 0.41 eV, or 148% of their measured size. Differences between metals' self-diffusion were off by 0.50 eV, or 54% of their measured size. Most guests' measurements are of the triple product, which includes segregation, and were compared with the route's top over the guest in the perfect crystal. The median of three of our higher-energy boundaries stood for a polycrystal. Each was taken in its easiest direction, though a real polycrystal needs the harder ones too."], "members": [{"member": "Σ3 (111)[1-10] symmetric tilt boundary", "RPBE": -0.16}, {"member": "Σ11 (113)[1-10] symmetric tilt boundary", "r²SCAN": 0.18, "RPBE": 0.05}, {"member": "Σ7 (111) twist boundary", "note": "For C as an interstitial, at the boundary: at its highest point in either direction the two sides have sheared by 0.5 Å, which one defect couldn't do to a wide boundary, so that barrier may depend on the cell's width.", "r²SCAN": -0.38, "PBEsol": -0.41, "RPBE": -0.35}, {"member": "Σ3 (112)[1-10] symmetric tilt boundary", "note": "For C as an interstitial, at the boundary: in this narrow cell it can travel through its periodic image, by a closed row of displaced atoms or by leaving a part of itself behind, which is no lone defect's route. Such forms, and the hops whose proposed paths do so, were set aside. ", "r²SCAN": -0.61, "PBEsol": -0.6, "RPBE": -0.57}, {"member": "Σ9 (114)[1-10] symmetric tilt boundary", "r²SCAN": -0.39, "PBEsol": -0.38, "RPBE": -0.41}, {"member": "Σ9 (111)/(-1-15)[1-10] asymmetric tilt boundary", "note": "For C as an interstitial, at the boundary: the host can rebuild around it into a structure that is 1.16 eV lower in r²SCAN, at the relaxations' settings. That was set aside, so its forms here are only metastable, and a route through rebuilt ones might have a lower top. ", "r²SCAN": -0.75, "PBEsol": -0.76, "RPBE": -0.68}, {"member": "Σ27 (115)[1-10] symmetric tilt boundary", "r²SCAN": -0.76, "PBEsol": -0.75, "RPBE": -0.72}, {"member": "Σ11 (332)[1-10] symmetric tilt boundary", "r²SCAN": -0.42, "PBEsol": -0.42, "RPBE": -0.47}, {"member": "Σ5 (001) twist boundary", "note": "For C as an interstitial, at the boundary: its highest hop along [-130] moves 5 atoms at once, by 7.5 Å in all, in a cell only 8.0 Å wide, so its barrier may depend on that width.", "r²SCAN": -0.47, "PBEsol": -0.46, "RPBE": -0.46}, {"member": "Σ13 (320)[001] symmetric tilt boundary", "r²SCAN": -0.41, "PBEsol": -0.41, "RPBE": -0.41}, {"member": "Σ9 (221)[1-10] symmetric tilt boundary", "r²SCAN": -0.79, "PBEsol": -0.82, "RPBE": -0.78}, {"member": "Σ19 (331)[1-10] symmetric tilt boundary", "r²SCAN": -0.76, "PBEsol": -0.79, "RPBE": -0.74}, {"member": "Σ13 (431)[-111] symmetric tilt boundary", "r²SCAN": -0.32, "PBEsol": -0.29, "RPBE": -0.35}, {"member": "Σ13 (510)[001] symmetric tilt boundary", "r²SCAN": -0.54, "PBEsol": -0.56, "RPBE": -0.53}, {"member": "Σ7 (321)[-111] symmetric tilt boundary", "r²SCAN": -0.36, "PBEsol": -0.33, "RPBE": -0.43}, {"member": "Σ5 (310)[001] symmetric tilt boundary", "r²SCAN": -0.4, "PBEsol": -0.43, "RPBE": -0.42}, {"member": "Σ17 (410)[001] symmetric tilt boundary", "r²SCAN": -0.46, "PBEsol": -0.48, "RPBE": -0.43}, {"member": "Σ5 (210)[001] symmetric tilt boundary", "r²SCAN": -0.56, "PBEsol": -0.55, "RPBE": -0.6}]}, {"quantity": "activation energy of that mover's dilute flux in the easiest direction less the perfect crystal's, in eV (with the segregation energy counted)", "methods_and_checks": ["r²SCAN forms and saddles in the DFT code, from a learned potential's search, with the other methods as single points on those structures, scaled to their own lattices. They're at 0 K, with one defect in a small periodic cell. Each activation energy counts from the lowest state in its own cell, so a boundary that binds the mover can have a higher one than the crystal and still carry more. H, B, C, N and O were made to travel only as interstitials. This sort missed its lab check, of activation energies in metals. Differences between guests in one metal were off by 0.41 eV, or 148% of their measured size. Differences between metals' self-diffusion were off by 0.50 eV, or 54% of their measured size. Most guests' measurements are of the triple product, which includes segregation, and were compared with the route's top over the guest in the perfect crystal. The median of three of our higher-energy boundaries stood for a polycrystal. Each was taken in its easiest direction, though a real polycrystal needs the harder ones too."], "members": [{"member": "Σ3 (111)[1-10] symmetric tilt boundary"}, {"member": "Σ11 (113)[1-10] symmetric tilt boundary", "r²SCAN": -0.58, "PBEsol": -0.56, "RPBE": -0.49}, {"member": "Σ7 (111) twist boundary", "note": "For C as an interstitial, at the boundary: at its highest point in either direction the two sides have sheared by 0.5 Å, which one defect couldn't do to a wide boundary, so that barrier may depend on the cell's width.", "r²SCAN": -0.96, "PBEsol": -0.99, "RPBE": -0.81}, {"member": "Σ3 (112)[1-10] symmetric tilt boundary", "note": "For C as an interstitial, at the boundary: in this narrow cell it can travel through its periodic image, by a closed row of displaced atoms or by leaving a part of itself behind, which is no lone defect's route. Such forms, and the hops whose proposed paths do so, were set aside. ", "r²SCAN": -1.19, "PBEsol": -1.21, "RPBE": -0.97}, {"member": "Σ9 (114)[1-10] symmetric tilt boundary", "r²SCAN": -0.93, "PBEsol": -0.95, "RPBE": -0.78}, {"member": "Σ9 (111)/(-1-15)[1-10] asymmetric tilt boundary", "note": "For C as an interstitial, at the boundary: the host can rebuild around it into a structure that is 1.16 eV lower in r²SCAN, at the relaxations' settings. That was set aside, so its forms here are only metastable, and a route through rebuilt ones might have a lower top. ", "r²SCAN": -1.42, "PBEsol": -1.46, "RPBE": -1.16}, {"member": "Σ27 (115)[1-10] symmetric tilt boundary", "r²SCAN": -1.31, "PBEsol": -1.34, "RPBE": -1.12}, {"member": "Σ11 (332)[1-10] symmetric tilt boundary", "r²SCAN": -1.34, "PBEsol": -1.38, "RPBE": -1.11}, {"member": "Σ5 (001) twist boundary", "note": "For C as an interstitial, at the boundary: its highest hop along [-130] moves 5 atoms at once, by 7.5 Å in all, in a cell only 8.0 Å wide, so its barrier may depend on that width.", "r²SCAN": -1.34, "PBEsol": -1.37, "RPBE": -1.06}, {"member": "Σ13 (320)[001] symmetric tilt boundary", "r²SCAN": -1.11, "PBEsol": -1.14, "RPBE": -0.92}, {"member": "Σ9 (221)[1-10] symmetric tilt boundary", "r²SCAN": -1.5, "PBEsol": -1.57, "RPBE": -1.2}, {"member": "Σ19 (331)[1-10] symmetric tilt boundary", "r²SCAN": -1.71, "PBEsol": -1.77, "RPBE": -1.38}, {"member": "Σ13 (431)[-111] symmetric tilt boundary", "r²SCAN": -1.18, "PBEsol": -1.19, "RPBE": -0.96}, {"member": "Σ13 (510)[001] symmetric tilt boundary", "r²SCAN": -1.55, "PBEsol": -1.55, "RPBE": -1.28}, {"member": "Σ7 (321)[-111] symmetric tilt boundary", "r²SCAN": -1.07, "PBEsol": -1.07, "RPBE": -0.89}, {"member": "Σ5 (310)[001] symmetric tilt boundary", "r²SCAN": -1.36, "PBEsol": -1.38, "RPBE": -1.15}, {"member": "Σ17 (410)[001] symmetric tilt boundary", "r²SCAN": -1.46, "PBEsol": -1.46, "RPBE": -1.18}, {"member": "Σ5 (210)[001] symmetric tilt boundary", "r²SCAN": -1.38, "PBEsol": -1.42, "RPBE": -1.13}]}]}